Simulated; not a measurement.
{"series": "Reactions of Sc(acac)3 in the gas: abstraction at C–H", "what_changes": "the other molecule", "about": "These values are gathered from the members' own records, and the series may have further members that aren't given here. A pair of members is compared in the methods that have both. The methods disagree on it if two put it in opposite orders, each by more than any stated margin, and it's otherwise too close to tell if one is within that margin. Signs are counted likewise. A percentage is null where the mean size is within the margin. Agreement between methods doesn't show that they're right.", "quantities": [{"quantity": "the reaction's enthalpy at 298 K, in kJ/mol", "methods_and_checks": ["Single points in def2-TZVPD in PySCF, on ωB97X-D3(BJ) structures (or in a few cases ωB97X-V's) that the learned potential OrbMol-v2 proposed, with harmonic thermal terms. Each is one reaction of free molecules in the gas, which was listed by rule, and the pair may react faster in another way. Against measurements on small molecules, ωB97M-V missed three of our five marks. Its reaction enthalpies are off by 7 kJ/mol on average (8%) in 27 cases with no transition metal, which passed, and by 20 (24%) in 14 with one, which missed. Its 16 rates of abstraction are off threefold on average, which passed. Its 12 other rates are off twentyfold, and their changes between like cases by 106%, which missed. The worst are its only two of transition metals: Ti(NMe2)4 with NH3 is ten million times too slow, for no known reason, and Fe(CO)4 with H2, which changes spin, 20,000 times too fast. Its 20 activation energies are off by 7 kJ/mol (42%), which missed. In that order CCSD(T), which lacks that Ti case, is off by 6%, 16%, elevenfold, eightfold and 21%. Four more cases have no calculated rate. Nearly all the rates are of silanes and germanes, and none is of Mo, W, Ru, Rh or Ir, nor of an exchange between centres, a silylation, an addition to an oxo or a transfer of O."], "members": [{"member": "Sc(acac)3 + CH3 → Sc(CH3C(O)CHC(CH2)O)(acac)2 + CH4 (acac is acetylacetonate, C5H7O2)", "ωB97M-V": -44.1, "PW6B95-D3(BJ)": -53.3, "PBE0-D3(BJ)": -47.4, "r²SCAN-D4": -48.2}, {"member": "Sc(acac)3 + H → Sc(CH3C(O)CHC(CH2)O)(acac)2 + H2 (acac is acetylacetonate, C5H7O2)", "ωB97M-V": -36.5, "PW6B95-D3(BJ)": -45.1, "PBE0-D3(BJ)": -36.3, "r²SCAN-D4": -57.0}, {"member": "Sc(acac)3 + OH → Sc(CH3C(O)CHC(CH2)O)(acac)2 + H2O (acac is acetylacetonate, C5H7O2)", "note": "Its own record has doubts.", "ωB97M-V": -95.0, "PW6B95-D3(BJ)": -100.5, "PBE0-D3(BJ)": -99.2, "r²SCAN-D4": -106.6}], "agreement": {"margin": 4.0, "all methods": {"on_each_member's_sign": {"agree": 3, "disagree": 0}, "on_each_pair's_order": {"agree": 2, "disagree": 1}}, "PW6B95-D3(BJ) against ωB97M-V": {"on_each_member's_sign": {"agree": 3, "disagree": 0}, "on_each_pair's_order": {"agree": 3, "disagree": 0}, "mean_difference": -7.77, "mean_absolute_difference_as_percent_of_the_mean_size": 13.3, "mean_absolute_difference_in_changes_between_members_as_percent_of_their_mean_size": 6.3}, "PBE0-D3(BJ) against ωB97M-V": {"on_each_member's_sign": {"agree": 3, "disagree": 0}, "on_each_pair's_order": {"agree": 3, "disagree": 0}, "mean_difference": -2.43, "mean_absolute_difference_as_percent_of_the_mean_size": 4.4, "mean_absolute_difference_in_changes_between_members_as_percent_of_their_mean_size": 7.5}, "r²SCAN-D4 against ωB97M-V": {"on_each_member's_sign": {"agree": 3, "disagree": 0}, "on_each_pair's_order": {"agree": 2, "disagree": 1}, "mean_difference": -12.1, "mean_absolute_difference_as_percent_of_the_mean_size": 20.6, "mean_absolute_difference_in_changes_between_members_as_percent_of_their_mean_size": 28.0}}}, {"quantity": "the enthalpy of the fastest path's highest saddle over the free reactants at 298 K, in kJ/mol", "methods_and_checks": ["Single points in def2-TZVPD in PySCF, on ωB97X-D3(BJ) structures (or in a few cases ωB97X-V's) that the learned potential OrbMol-v2 proposed, with harmonic thermal terms. Each is one reaction of free molecules in the gas, which was listed by rule, and the pair may react faster in another way. Against measurements on small molecules, ωB97M-V missed three of our five marks. Its reaction enthalpies are off by 7 kJ/mol on average (8%) in 27 cases with no transition metal, which passed, and by 20 (24%) in 14 with one, which missed. Its 16 rates of abstraction are off threefold on average, which passed. Its 12 other rates are off twentyfold, and their changes between like cases by 106%, which missed. The worst are its only two of transition metals: Ti(NMe2)4 with NH3 is ten million times too slow, for no known reason, and Fe(CO)4 with H2, which changes spin, 20,000 times too fast. Its 20 activation energies are off by 7 kJ/mol (42%), which missed. In that order CCSD(T), which lacks that Ti case, is off by 6%, 16%, elevenfold, eightfold and 21%. Four more cases have no calculated rate. Nearly all the rates are of silanes and germanes, and none is of Mo, W, Ru, Rh or Ir, nor of an exchange between centres, a silylation, an addition to an oxo or a transfer of O."], "members": [{"member": "Sc(acac)3 + CH3 → Sc(CH3C(O)CHC(CH2)O)(acac)2 + CH4 (acac is acetylacetonate, C5H7O2)", "ωB97M-V": 36.6, "PW6B95-D3(BJ)": 26.5, "PBE0-D3(BJ)": 20.1, "r²SCAN-D4": 18.6}, {"member": "Sc(acac)3 + H → Sc(CH3C(O)CHC(CH2)O)(acac)2 + H2 (acac is acetylacetonate, C5H7O2)", "ωB97M-V": 29.3, "PW6B95-D3(BJ)": 18.4, "PBE0-D3(BJ)": 14.5, "r²SCAN-D4": -3.3}, {"member": "Sc(acac)3 + OH → Sc(CH3C(O)CHC(CH2)O)(acac)2 + H2O (acac is acetylacetonate, C5H7O2)", "note": "Its own record has doubts.", "ωB97M-V": -14.6, "PW6B95-D3(BJ)": -22.9, "PBE0-D3(BJ)": -29.1, "r²SCAN-D4": -44.3}], "agreement": {"margin": 4.0, "all methods": {"on_each_member's_sign": {"agree": 2, "disagree": 0, "too_close_to_tell": 1}, "on_each_pair's_order": {"agree": 3, "disagree": 0}}, "PW6B95-D3(BJ) against ωB97M-V": {"on_each_member's_sign": {"agree": 3, "disagree": 0}, "on_each_pair's_order": {"agree": 3, "disagree": 0}, "mean_difference": -9.77, "mean_absolute_difference_as_percent_of_the_mean_size": 36.4, "mean_absolute_difference_in_changes_between_members_as_percent_of_their_mean_size": 5.1}, "PBE0-D3(BJ) against ωB97M-V": {"on_each_member's_sign": {"agree": 3, "disagree": 0}, "on_each_pair's_order": {"agree": 3, "disagree": 0}, "mean_difference": -15.3, "mean_absolute_difference_as_percent_of_the_mean_size": 56.9, "mean_absolute_difference_in_changes_between_members_as_percent_of_their_mean_size": 3.9}, "r²SCAN-D4 against ωB97M-V": {"on_each_member's_sign": {"agree": 2, "disagree": 0, "too_close_to_tell": 1}, "on_each_pair's_order": {"agree": 3, "disagree": 0}, "mean_difference": -26.8, "mean_absolute_difference_as_percent_of_the_mean_size": 99.8, "mean_absolute_difference_in_changes_between_members_as_percent_of_their_mean_size": 28.5}}}]}